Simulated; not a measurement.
{"formula": "Fr2Sn(NH2)6", "space_group": "P-3", "property": "band gap", "method": {"name": "HSE06, without phonons or spin–orbit coupling, but for the values that name the coupling", "program": "dft", "known_error": "In our tests on 150 semiconductors to which it gave 1 to 4 eV, HSE06 missed the measured gap by 0.3 eV on average, and was up to about 1 eV too narrow in ionic ones."}, "notes": ["The change that spin–orbit coupling makes to the gap is from HSE06 made self-consistent with it.", "In our tests on 16 gaps under 4 eV, HSE06 with the coupling was 0.2 eV narrower than measured on average, and it can be 1 eV narrower in an ionic crystal.", "The remaining notes are on the crystal's structure and ground state.", "Nearly all the compounds of Fr from which the hull is built are copies of like elements' compounds, so a missing competing phase is likelier than usual."], "caution": "The crystal's structure or ground state is in some doubt; see the notes after the results.", "values": {"band_gap_eV": 3.68, "gap_type": "direct", "valence_top_at": "Γ", "conduction_bottom_at": "Γ", "least_direct_gap_eV": 3.68, "band_gap_with_spin_orbit_eV": 3.6, "least_direct_gap_with_spin_orbit_eV": 3.6}, "structure": {"cell": {"a": 7.18, "c": 5.682}, "sites": [["Fr", "2d", "1/3", "2/3", 0.2331], ["Sn", "1a", 0, 0, 0], ["N", "6g", 0.0961, 0.2886, 0.7869], ["H", "6g", 0.1884, 0.9444, 0.616], ["H", "6g", 0.1208, 0.7405, 0.7856]], "relaxed_in": "r²SCAN", "starting_structure": "a guess, made by putting other elements into another crystal's structure, with its cell estimated from like compounds, by learned potentials and a fit to DFT's volumes"}, "ground_state": {"method": "r²SCAN", "program": "dft", "energy_above_hull_meV_per_atom": 0, "band_gap_eV": 2.91, "band_gap_with_spin_orbit_eV": 2.84, "magnetic_order": "none"}, "notes_on_the_results": {"notes": ["The remaining notes are on the crystal's structure and ground state.", "The crystal's relaxation moved far from the starting structure."]}, "run_times": {"this_property": ["HSE06 single point with band energies (21 atoms, 4×4×4 k-mesh, bands at 1 k-point): 34 s on 16 vCPUs (Intel Xeon).", "HSE06 single point (21 atoms, 18 k-points): 25 s on 16 vCPUs (Intel Xeon).", "HSE06+SOC single point (21 atoms, 18 k-points): 2.7 min on 32 vCPUs (Intel Xeon).", "Together these used 1.7 vCPU-hours."]}}